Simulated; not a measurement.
{"material": "Pn-3m SiC₂N₄(110) on R-3m Ba₃As₂O₈(01-15)", "family": "junctions of semiconductors and insulators", "design": {"substrate": "Ba3As2O8", "film": "SiC2N4", "fit": 1}, "method": "Our DFT code. r²SCAN+rVV10 with PAW at 480 eV and a dipole correction, on two stoichiometric slabs that meet at one interface, in vacuum. A metal's slab is about 12 Å thick, and another's about 18 to 22 Å, or less in the densest crystals. The learned potential PET-MAD, with D3, thins the strained film, relaxes each slab's far face, and searches the placings of a few stored endings. It moves a magnetic metal, and some other magnets, only as a whole, and those thin as a usual metal does. For up to three pairs of endings, DFT then relaxes up to 6 Å on each side of the interface, with the rest of the film rigid, and the same atoms of each slab alone. The values are those of the pair with the highest work of separation less the cost of its two cuts, which is the potential's less what the bare slabs gain in DFT. Band edges are the unstrained bulk crystals' in HSE06, plus spin–orbit shifts from r²SCAN in VASP where an element is as heavy as Cu (in a magnet, only with Se, Br, Te or I). They are lined up by the atoms' potentials in each slab's middle, and followed to the interface along any field there. Where a metal's carriers enter r²SCAN's own bands, they are read just behind the relaxed atoms. The crystals were relaxed once beforehand in VASP's r²SCAN+rVV10, and PET-MAD ranked their faces.", "check_against_measurements": {"summary": "The valence offsets were compared with published measurements on 103 pairs, whatever face was measured, and the conduction offsets on 40, many of them derived from measured gaps. They were 0.91 and 0.93 eV off (root mean square). Half of the valence offsets were within 0.38 eV, but 19 missed by over 1 eV, and the worst by 3.9 eV. Sorted afterwards, those with a face that is said to be made neutral by a partly filled plane, or with a warning of a field, did no better than predicting no change, and those with a gap of over 6 eV were about 1.2 eV off. The work and the dipole are unchecked. About a fifth of the library was added after this comparison: most of its magnets, ordered alloys and semimetals, every crystal of over 24 atoms, and those with Pr, Nd or a noble gas.", "properties": {"valence offset": {"bar": "missed, with a mean error in a change of 0.92 eV, against a bar of 0.35 and 1.76 for predicting no change", "least_change_taken_as_resolved": "0.95 eV"}, "conduction offset": {"bar": "missed, with a mean error in a change of 0.70 eV, against a bar of 0.35 and 1.42 for predicting no change", "least_change_taken_as_resolved": "0.95 eV"}}}, "known_limit": "Our DFT code often warns that a k-mesh, which is shifted off Γ, lacks the crystal's symmetry. For 107 bulk crystals with that warning, the HSE06 gaps were within 0.1 eV of VASP's. Its effect on the slabs is untested.", "no_result": "In the learned potential PET-MAD the two crystals' atoms mix at once, so the search found no abrupt interface.", "run_times": ["HSE06 band edges of a bulk crystal in our DFT code, 2 runs (13 to 14 atoms): 7 to 15 s each on 16 vCPUs (AMD EPYC).", "r²SCAN+rVV10 potentials and edges of a bulk crystal in our DFT code, 2 runs (13 to 14 atoms): 5 to 8 s each on 16 vCPUs (AMD EPYC)."]}